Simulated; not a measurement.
{"material": "P2₁/c SrNb₂O₆(010) on F-43m SiC(110)", "family": "junctions of semiconductors and insulators", "design": {"substrate": "SiC", "film": "SrNb2O6", "fit": 1}, "method": "One abrupt interface between two stoichiometric slabs in vacuum, at 0 K, with the film strained to the substrate. Indices are on the axes of each space group's standard setting. Each crystal was relaxed beforehand in r²SCAN+rVV10 in VASP. The learned potential PET-MAD ranked its faces and endings, and with D3 chose the arrangement, and but for magnetic metals and some other magnets set the film's thinning and inner displacements and each slab's far face, which DFT holds as they are. r²SCAN+rVV10 in our DFT code (PAW, 480 eV, dipole correction) relaxed up to 6 Å on each side of the interface, and the same atoms of each slab alone, for up to three pairs of endings. The values are those of the pair with the highest work of separation less the cost of its two cuts, which is the potential's less what the bare slabs gain in DFT. Band edges are those of the unstrained bulk crystals in HSE06, plus any spin–orbit shift from r²SCAN in VASP, lined up by the atoms' potentials in each slab's middle, and followed to the interface along any field there.", "check_against_measurements": {"summary": "The valence offsets were compared with published measurements on 103 pairs, whatever face was measured, and the conduction offsets on 40, many of them derived from measured gaps. They were 0.91 and 0.93 eV off (root mean square). Half of the valence offsets were within 0.38 eV, but 19 missed by over 1 eV, and the worst by 3.9 eV. Sorted afterwards, those with a face that is said to be made neutral by a partly filled plane, or with a warning of a field, did no better than predicting no change, and those with a gap of over 6 eV were about 1.2 eV off. The work and the dipole are unchecked. About a fifth of the library was added after this comparison: most of its magnets, ordered alloys and semimetals, every crystal of over 24 atoms, and those with Pr, Nd or a noble gas.", "properties": {"valence offset": {"bar": "missed, with a mean error in a change of 0.92 eV, against a bar of 0.35 and 1.76 for predicting no change", "least_change_taken_as_resolved": "0.95 eV"}, "conduction offset": {"bar": "missed, with a mean error in a change of 0.70 eV, against a bar of 0.35 and 1.42 for predicting no change", "least_change_taken_as_resolved": "0.95 eV"}}}, "known_limit": "Our DFT code often warns that a k-mesh, which is shifted off Γ, lacks the crystal's symmetry. For 107 bulk crystals with that warning, the HSE06 gaps were within 0.1 eV of VASP's. Its effect on the slabs is untested.", "warnings": ["Only those faces of SrNb₂O₆ that have small cells were tried, so it may have one of lower energy.", "Nothing tests how far the two crystals would react in time, or whether this interface could be grown. Other faces, endings or oxygen contents can give very different values."], "caution": "Some of these results are doubtful; see the notes after them.", "substrate": {"formula": "SiC", "space_group": "F-43m", "lattice_lengths_A": [4.35, 4.35, 4.35], "face": "(110)", "cells_in_the_ending": 1, "outer_planes_before_relaxing": "SiC, SiC at 1.5 Å", "on_the_relaxed_bare_face": "each element's outermost atom lies at a depth of 0.0 Å for C and 0.2 Å for Si", "hse06_gap_eV": 2.22, "r2scan_rvv10_gap_without_spin_orbit_coupling_eV": 1.68, "spin_orbit_coupling_included": false, "bare_ionisation_energy_eV": 6.72, "bare_electron_affinity_eV": 4.5}, "film": {"formula": "SrNb2O6", "space_group": "P2_1/c", "lattice_lengths_A": [7.688, 5.586, 11.003], "face": "(010)", "cells_in_the_ending": 1, "outer_planes_before_relaxing": "O₂, O₃ at 0.4 Å, SrNb₂O at 1.0 Å, SrNb₂O at 1.4 Å", "on_the_relaxed_bare_face": "each element's outermost atom lies at a depth of 0.0 Å for O, 0.9 Å for Nb and 1.1 Å for Sr", "note": "The lattice lengths are the unstrained crystal's, and the bare levels the strained film's.", "hse06_gap_eV": 4.51, "r2scan_rvv10_gap_without_spin_orbit_coupling_eV": 3.51, "spin_orbit_coupling_included": true, "bare_ionisation_energy_eV": 7.81, "bare_electron_affinity_eV": 3.3}, "fit": "1 cell of SrNb₂O₆(010) on 6 of SiC(110), with [100] along [1-1-1], in 80.3 Å² and 270 atoms; the film is strained by −1.9% and −3.2% in the plane and +2.8% along its normal", "values": {"valence_offset_eV": -2.32, "conduction_offset_eV": -0.03, "work_of_separation_J_per_m2": 1.88, "shortest_distance_across_A": 1.61, "interface_dipole_eV": -1.23, "alignment": "between types I and II, as the two conduction edges are nearly level"}, "standard_errors": {}, "definitions": {"valence_offset_eV": "The film's valence edge less the substrate's.", "conduction_offset_eV": "The film's conduction edge less the substrate's.", "work_of_separation_J_per_m2": "The energy to part the interface into two relaxed slabs, with the film still strained.", "shortest_distance_across_A": "The shortest distance between an atom of the substrate and one of the film.", "interface_dipole_eV": "How far joining raises the film's levels against the substrate's, from where a common vacuum level puts them."}, "search": ["the learned potential PET-MAD, with D3's dispersion, relaxed 32 placings, and has a work of separation of 1.93 J/m² for this one", "SiC ends, before relaxing and in one cell of its face, in SiC, SiC at 1.5 Å", "SrNb₂O₆ ends, before relaxing and in one cell of its face, in O₂, O₃ at 0.4 Å, SrNb₂O at 1.0 Å, SrNb₂O at 1.4 Å"], "other_endings": [], "bonding": "shortest distance across 1.61 Å (O–Si, the film's atom first); contacts within 1.17 times their covalent radii and 0.7 Å of both atoms' shortest: O–Si 5.0 per nm² at 1.61–1.72 Å, Nb–C 3.7 per nm² at 2.13–2.56 Å, Sr–C 2.5 per nm² at 2.72–3.09 Å", "structure": {"cell_A": [[6.152, 4.35, 0.0], [-6.152, 8.701, 0.0], [0.0, 0.0, 51.2]], "symbols": "Si C Si C Si C Si C Si C Si C Si C Si C Si C Si C Si C Si C Si C Si C Si C Si C Si C Si C Si C Si C Si C Si C Si C Si C Si C Si C Si C Si C Si C Si C Si C Si C Si C Si C Si C Si C Si C Si C Si C Si C Si C Si C Si C Si C Si C Si C Si C Si C Si C Si C Si C Si C Si C Si C Si C Si C Si C Si C Si C Si C Si C Si C Si C Si C Si C Si C Si C Si C Si C Si C Si C Si C O O O O O Sr Nb O Nb Nb O Nb Sr O O O O O O O O O O Sr Nb O Nb Nb O Nb Sr O O O O O O O O O O Sr Nb O Nb Nb O Nb Sr O O O O O O O O O O Sr Nb O Nb Nb O Nb Sr O O O O O O O O O O Sr Nb O Nb Nb O Nb Sr O O O O O O O O O O Sr Nb O Nb Nb O Nb Sr O O O O O O O O O O Sr Nb O Nb Nb O Nb Sr O O O O O", "substrate_atoms": 144, "positions_from_the_learned_potential_A": [[-1.54, 6.3, 6.84], [-3.08, 5.48, 6.6], [-3.08, 4.35, 8.07], [-1.54, 7.64, 8.11], [-1.54, 6.52, 9.68], [-3.08, 5.43, 9.65], [-3.08, 4.35, 11.19], [-1.54, 7.62, 11.2], [-1.54, 6.53, 12.73], [-3.08, 5.44, 12.73], [3.08, 8.7, 14.27], [-1.54, 7.61, 14.27], [-1.54, 6.53, 15.81], [-3.08, 5.44, 15.81], [3.08, 8.7, 17.35], [-1.54, 7.61, 17.35], [-1.53, 6.53, 18.88], [-3.07, 5.45, 18.87], [-3.07, 4.36, 20.38], [-1.52, 7.61, 20.41], [-1.49, 6.54, 22.0], [-3.08, 5.51, 21.93], [3.13, 8.5, 23.13], [-1.49, 7.72, 23.41], [-1.54, 10.65, 6.84], [-3.08, 9.83, 6.6], [-3.08, 8.7, 8.07], [4.61, 3.29, 8.11], [-1.54, 10.87, 9.68], [-3.08, 9.79, 9.65], [-3.08, 8.7, 11.19], [4.61, 3.27, 11.2], [-1.54, 10.88, 12.73], [-3.08, 9.79, 12.73], [-3.08, 8.7, 14.27], [-1.54, 11.96, 14.27], [-1.54, 10.88, 15.81], [-3.08, 9.79, 15.81], [-3.08, 8.7, 17.35], [-1.54, 11.96, 17.35], [-1.53, 10.88, 18.9], [-3.08, 9.8, 18.87], [-3.06, 8.7, 20.39], [-1.54, 11.95, 20.44], [-1.53, 10.9, 22.06], [-3.06, 9.82, 21.93], [-3.06, 8.47, 23.18], [4.59, 3.32, 23.54], [1.53, 1.95, 6.84], [-0.0, 1.13, 6.6], [-0.0, 0.0, 8.07], [1.54, 3.29, 8.11], [1.54, 2.17, 9.68], [-0.0, 1.08, 9.65], [-0.0, 0.0, 11.19], [1.54, 3.27, 11.2], [1.54, 2.18, 12.73], [-0.0, 1.09, 12.73], [0.0, 13.05, 14.27], [1.54, 3.26, 14.27], [1.54, 2.18, 15.81], [0.0, 1.09, 15.81], [-0.0, 13.05, 17.35], [1.54, 3.26, 17.35], [1.53, 2.17, 18.89], [-0.0, 1.09, 18.88], [6.14, 4.34, 20.42], [1.53, 3.24, 20.43], [1.52, 2.13, 21.98], [-0.02, 1.08, 21.95], [-0.03, 12.99, 23.44], [1.52, 3.11, 23.55], [1.53, 6.3, 6.84], [-0.0, 5.48, 6.6], [-0.0, 4.35, 8.07], [1.54, 7.64, 8.11], [1.54, 6.52, 9.68], [-0.0, 5.43, 9.65], [-0.0, 4.35, 11.19], [1.54, 7.62, 11.2], [1.54, 6.53, 12.73], [-0.0, 5.44, 12.73], [0.0, 4.35, 14.27], [1.54, 7.61, 14.27], [1.54, 6.53, 15.81], [0.0, 5.44, 15.81], [0.0, 4.35, 17.35], [1.54, 7.61, 17.35], [1.54, 6.52, 18.88], [0.0, 5.43, 18.88], [-0.0, 4.33, 20.42], [1.54, 7.63, 20.42], [1.53, 6.49, 21.93], [0.02, 5.42, 21.96], [0.03, 4.22, 23.42], [1.56, 7.62, 23.46], [1.53, 10.65, 6.84], [-0.0, 9.83, 6.6], [-0.0, 8.7, 8.07], [-4.62, 7.64, 8.11], [1.54, 10.87, 9.68], [-0.0, 9.79, 9.65], [-0.0, 8.7, 11.19], [-4.62, 7.62, 11.2], [1.54, 10.88, 12.73], [-0.0, 9.79, 12.73], [0.0, 8.7, 14.27], [-4.61, 7.61, 14.27], [1.54, 10.88, 15.81], [0.0, 9.79, 15.81], [-0.0, 8.7, 17.35], [-4.61, 7.61, 17.35], [-4.62, 6.53, 18.88], [0.0, 9.79, 18.88], [-0.0, 8.73, 20.44], [-4.61, 7.62, 20.41], [-4.63, 6.57, 21.99], [0.02, 9.83, 21.98], [0.02, 8.72, 23.5], [-4.62, 7.7, 23.47], [4.61, 6.3, 6.84], [3.07, 5.48, 6.6], [3.08, 4.35, 8.07], [-1.54, 3.29, 8.11], [4.61, 6.52, 9.68], [3.07, 5.43, 9.65], [3.08, 4.35, 11.19], [-1.54, 3.27, 11.2], [4.61, 6.53, 12.73], [3.08, 5.44, 12.73], [3.08, 4.35, 14.27], [-1.54, 3.26, 14.27], [4.61, 6.53, 15.81], [3.08, 5.44, 15.81], [3.08, 4.35, 17.35], [-1.54, 3.26, 17.35], [4.61, 6.52, 18.89], [3.07, 5.43, 18.88], [3.07, 4.33, 20.4], [-1.55, 3.25, 20.42], [4.6, 6.5, 22.0], [3.05, 5.41, 21.93], [3.02, 4.21, 23.38], [-1.53, 3.31, 23.45], [0.29, 3.01, 44.6], [3.57, 5.33, 44.6], [0.78, 5.79, 44.35], [-4.0, 9.27, 44.06], [-0.9, 11.46, 44.06], [-1.25, 8.66, 43.43], [-0.62, 4.57, 43.65], [2.59, 3.23, 43.06], [2.39, 6.7, 43.65], [4.27, 4.11, 43.35], [-2.37, 3.72, 44.01], [1.2, 1.94, 43.35], [-4.73, 7.05, 43.02], [1.2, 8.03, 42.85], [-1.46, 6.14, 42.85], [-0.4, 0.94, 42.76], [2.87, 5.88, 42.11], [-0.01, 3.84, 42.11], [-2.83, 8.13, 41.75], [-0.22, 9.98, 41.74], [-3.6, 5.46, 41.42], [1.61, 1.71, 41.23], [4.36, 3.65, 41.23], [-1.34, 2.26, 40.7], [-1.97, 6.33, 40.79], [-5.27, 7.83, 40.64], [1.19, 8.57, 40.79], [-0.72, 11.12, 40.32], [-0.34, 7.37, 40.62], [-3.73, 8.99, 40.32], [1.96, 4.12, 40.44], [2.37, 7.5, 39.79], [-1.36, 4.87, 39.78], [-2.14, 9.93, 39.68], [0.63, 9.67, 39.33], [-2.82, 7.23, 39.33], [0.18, 2.89, 38.9], [3.72, 5.38, 38.9], [0.98, 5.53, 38.51], [-4.43, 9.22, 38.43], [-0.73, 11.83, 38.42], [-1.1, 8.45, 37.87], [-0.59, 4.63, 37.86], [2.68, 3.09, 37.82], [2.42, 6.76, 37.85], [4.2, 4.2, 37.48], [-2.22, 3.53, 37.51], [1.05, 1.99, 37.47], [-4.6, 6.87, 37.46], [1.19, 7.83, 36.91], [-1.26, 6.09, 36.89], [-0.52, 1.08, 36.82], [2.9, 5.58, 36.44], [0.27, 3.72, 36.43], [-2.8, 8.07, 36.03], [-0.18, 9.93, 36.02], [-3.6, 5.44, 35.64], [1.82, 1.74, 35.57], [4.26, 3.48, 35.55], [-1.52, 2.52, 35.0], [-2.03, 6.33, 34.99], [-5.3, 7.88, 34.94], [1.12, 8.55, 34.98], [-0.66, 11.11, 34.61], [-0.4, 7.43, 34.64], [-3.67, 8.98, 34.6], [1.98, 4.1, 34.59], [2.35, 7.48, 34.04], [-1.36, 4.87, 34.02], [-2.1, 9.88, 33.95], [0.64, 9.73, 33.57], [-2.89, 7.24, 33.56], [0.18, 2.89, 33.16], [3.72, 5.38, 33.16], [0.98, 5.53, 32.77], [-4.43, 9.22, 32.69], [-0.73, 11.83, 32.68], [-1.1, 8.45, 32.13], [-0.59, 4.63, 32.12], [2.68, 3.09, 32.08], [2.42, 6.76, 32.11], [4.2, 4.2, 31.74], [-2.22, 3.53, 31.77], [1.05, 1.99, 31.73], [-4.6, 6.87, 31.72], [1.19, 7.83, 31.17], [-1.26, 6.09, 31.15], [-0.52, 1.08, 31.08], [2.9, 5.58, 30.7], [0.27, 3.72, 30.69], [-2.87, 8.12, 30.28], [-0.2, 9.98, 30.36], [-3.55, 5.4, 29.89], [1.73, 1.83, 29.71], [4.23, 3.5, 29.76], [-1.44, 2.47, 29.22], [-2.02, 6.41, 29.28], [-5.37, 7.95, 29.08], [1.25, 8.44, 29.25], [-0.7, 11.02, 28.93], [-0.45, 7.45, 29.0], [-3.77, 9.01, 28.84], [1.98, 4.36, 28.82], [2.37, 7.2, 28.64], [-1.33, 4.95, 28.08], [-2.15, 9.92, 28.21], [0.65, 9.65, 27.89], [-2.97, 7.29, 27.9], [0.09, 3.08, 26.82], [4.05, 5.31, 27.25], [0.65, 6.69, 26.57], [-4.37, 9.34, 26.75], [-0.64, 11.69, 26.88], [-1.15, 8.4, 26.53], [-1.33, 4.68, 26.16], [2.83, 3.06, 26.23], [1.94, 6.76, 25.35], [4.45, 4.13, 25.96], [3.24, 7.91, 26.07], [1.26, 2.14, 25.77], [-4.58, 6.71, 26.03], [0.21, 9.46, 24.91], [-2.22, 6.12, 25.68], [-0.16, 0.82, 24.91], [2.97, 5.23, 24.75], [0.14, 5.07, 24.84]], "relaxed_positions_A": [[-1.54, 6.3, 6.84], [-3.08, 5.48, 6.6], [-3.08, 4.35, 8.07], [-1.54, 7.64, 8.11], [-1.54, 6.52, 9.68], [-3.08, 5.43, 9.65], [-3.08, 4.35, 11.19], [-1.54, 7.62, 11.2], [-1.54, 6.53, 12.73], [-3.08, 5.44, 12.73], [3.08, 8.7, 14.27], [-1.54, 7.61, 14.27], [-1.54, 6.53, 15.81], [-3.08, 5.44, 15.81], [3.08, 8.7, 17.35], [-1.54, 7.61, 17.35], [-1.53, 6.53, 18.89], [-3.07, 5.45, 18.88], [-3.07, 4.35, 20.39], [-1.52, 7.6, 20.43], [-1.5, 6.55, 22.03], [-3.08, 5.5, 21.95], [3.11, 8.53, 23.19], [-1.5, 7.7, 23.46], [-1.54, 10.65, 6.84], [-3.08, 9.83, 6.6], [-3.08, 8.7, 8.07], [4.61, 3.29, 8.11], [-1.54, 10.87, 9.68], [-3.08, 9.79, 9.65], [-3.08, 8.7, 11.19], [4.61, 3.27, 11.2], [-1.54, 10.88, 12.73], [-3.08, 9.79, 12.73], [-3.08, 8.7, 14.27], [-1.54, 11.96, 14.27], [-1.54, 10.88, 15.81], [-3.08, 9.79, 15.81], [-3.08, 8.7, 17.35], [-1.54, 11.96, 17.35], [-1.53, 10.88, 18.9], [-3.07, 9.79, 18.88], [-3.06, 8.69, 20.4], [-1.54, 11.95, 20.44], [-1.53, 10.9, 22.05], [-3.07, 9.82, 21.94], [-3.06, 8.49, 23.2], [4.58, 3.3, 23.56], [1.53, 1.95, 6.84], [-0.0, 1.13, 6.6], [-0.0, 0.0, 8.07], [1.54, 3.29, 8.11], [1.54, 2.17, 9.68], [-0.0, 1.08, 9.65], [-0.0, 0.0, 11.19], [1.54, 3.27, 11.2], [1.54, 2.18, 12.73], [0.0, 1.09, 12.73], [0.0, 13.05, 14.27], [1.54, 3.26, 14.27], [1.54, 2.18, 15.81], [0.0, 1.09, 15.81], [0.0, 13.05, 17.35], [1.54, 3.26, 17.35], [1.54, 2.17, 18.89], [-0.0, 1.09, 18.89], [6.14, 4.35, 20.43], [1.53, 3.25, 20.44], [1.52, 2.13, 21.98], [-0.02, 1.09, 21.97], [-0.03, 12.99, 23.45], [1.52, 3.12, 23.55], [1.53, 6.3, 6.84], [-0.0, 5.48, 6.6], [-0.0, 4.35, 8.07], [1.54, 7.64, 8.11], [1.54, 6.52, 9.68], [-0.0, 5.43, 9.65], [-0.0, 4.35, 11.19], [1.54, 7.62, 11.2], [1.54, 6.53, 12.73], [0.0, 5.44, 12.73], [0.0, 4.35, 14.27], [1.54, 7.61, 14.27], [1.54, 6.53, 15.81], [0.0, 5.44, 15.81], [0.0, 4.35, 17.35], [1.54, 7.61, 17.35], [1.54, 6.52, 18.88], [0.0, 5.43, 18.89], [-0.0, 4.34, 20.42], [1.54, 7.62, 20.42], [1.55, 6.49, 21.92], [0.03, 5.43, 21.97], [0.05, 4.24, 23.42], [1.56, 7.61, 23.43], [1.53, 10.65, 6.84], [-0.0, 9.83, 6.6], [-0.0, 8.7, 8.07], [-4.62, 7.64, 8.11], [1.54, 10.87, 9.68], [-0.0, 9.79, 9.65], [-0.0, 8.7, 11.19], [-4.62, 7.62, 11.2], [1.54, 10.88, 12.73], [0.0, 9.79, 12.73], [0.0, 8.7, 14.27], [-4.61, 7.61, 14.27], [1.54, 10.88, 15.81], [0.0, 9.79, 15.81], [0.0, 8.7, 17.35], [-4.61, 7.61, 17.35], [-4.62, 6.53, 18.89], [0.0, 9.79, 18.89], [-0.0, 8.72, 20.44], [-4.61, 7.62, 20.42], [-4.63, 6.57, 22.0], [0.02, 9.83, 21.98], [0.02, 8.71, 23.48], [-4.62, 7.69, 23.48], [4.61, 6.3, 6.84], [3.07, 5.48, 6.6], [3.08, 4.35, 8.07], [-1.54, 3.29, 8.11], [4.61, 6.52, 9.68], [3.07, 5.43, 9.65], [3.08, 4.35, 11.19], [-1.54, 3.27, 11.2], [4.61, 6.53, 12.73], [3.08, 5.44, 12.73], [3.08, 4.35, 14.27], [-1.54, 3.26, 14.27], [4.61, 6.53, 15.81], [3.08, 5.44, 15.81], [3.08, 4.35, 17.35], [-1.54, 3.26, 17.35], [4.61, 6.52, 18.89], [3.07, 5.44, 18.88], [3.08, 4.33, 20.41], [-1.55, 3.25, 20.45], [4.6, 6.51, 22.03], [3.06, 5.41, 21.95], [3.02, 4.22, 23.4], [-1.52, 3.34, 23.52], [0.26, 2.96, 44.58], [3.54, 5.28, 44.57], [0.75, 5.74, 44.33], [-4.03, 9.22, 44.04], [-0.93, 11.41, 44.04], [-1.28, 8.61, 43.41], [-0.65, 4.52, 43.63], [2.56, 3.18, 43.04], [2.36, 6.65, 43.63], [4.24, 4.07, 43.33], [-2.4, 3.67, 43.99], [1.17, 1.89, 43.33], [-4.76, 7.0, 43.0], [1.17, 7.98, 42.83], [-1.49, 6.09, 42.83], [-0.43, 0.89, 42.74], [2.84, 5.83, 42.09], [-0.04, 3.79, 42.09], [-2.86, 8.08, 41.73], [-0.25, 9.93, 41.72], [-3.63, 5.42, 41.4], [1.58, 1.66, 41.21], [4.33, 3.6, 41.2], [-1.37, 2.21, 40.68], [-2.0, 6.28, 40.76], [-5.3, 7.78, 40.62], [1.16, 8.52, 40.77], [-0.75, 11.07, 40.3], [-0.37, 7.32, 40.6], [-3.76, 8.95, 40.3], [1.93, 4.07, 40.42], [2.34, 7.45, 39.77], [-1.39, 4.82, 39.76], [-2.18, 9.88, 39.66], [0.6, 9.62, 39.31], [-2.85, 7.18, 39.31], [0.15, 2.84, 38.88], [3.69, 5.33, 38.88], [0.95, 5.48, 38.49], [-4.46, 9.17, 38.41], [-0.76, 11.78, 38.39], [-1.13, 8.4, 37.85], [-0.62, 4.58, 37.84], [2.65, 3.04, 37.8], [2.39, 6.72, 37.83], [4.16, 4.16, 37.46], [-2.25, 3.48, 37.49], [1.02, 1.94, 37.45], [-4.63, 6.82, 37.43], [1.16, 7.78, 36.89], [-1.29, 6.05, 36.87], [-0.55, 1.04, 36.8], [2.86, 5.54, 36.42], [0.24, 3.68, 36.41], [-2.83, 8.03, 36.0], [-0.21, 9.88, 36.0], [-3.63, 5.39, 35.62], [1.79, 1.69, 35.55], [4.23, 3.43, 35.53], [-1.55, 2.47, 34.98], [-2.06, 6.28, 34.97], [-5.33, 7.83, 34.92], [1.08, 8.5, 34.96], [-0.69, 11.07, 34.59], [-0.43, 7.39, 34.62], [-3.7, 8.93, 34.58], [1.95, 4.05, 34.57], [2.32, 7.44, 34.02], [-1.39, 4.82, 34.0], [-2.13, 9.84, 33.93], [0.61, 9.68, 33.54], [-2.92, 7.19, 33.54], [0.15, 2.84, 33.14], [3.69, 5.33, 33.13], [0.95, 5.48, 32.75], [-4.46, 9.17, 32.67], [-0.76, 11.78, 32.65], [-1.13, 8.4, 32.11], [-0.62, 4.58, 32.1], [2.65, 3.04, 32.06], [2.39, 6.72, 32.09], [4.16, 4.16, 31.72], [-2.25, 3.48, 31.75], [1.02, 1.94, 31.71], [-4.63, 6.82, 31.69], [1.16, 7.78, 31.15], [-1.29, 6.05, 31.13], [-0.55, 1.04, 31.06], [2.86, 5.54, 30.68], [0.24, 3.68, 30.67], [-2.91, 8.07, 30.26], [-0.22, 9.95, 30.34], [-3.57, 5.34, 29.88], [1.72, 1.77, 29.73], [4.2, 3.43, 29.78], [-1.48, 2.45, 29.2], [-2.06, 6.35, 29.23], [-5.41, 7.93, 29.06], [1.2, 8.4, 29.23], [-0.73, 10.98, 28.89], [-0.49, 7.4, 29.0], [-3.8, 8.97, 28.81], [1.95, 4.36, 28.75], [2.32, 7.15, 28.64], [-1.39, 4.91, 28.03], [-2.17, 9.88, 28.2], [0.61, 9.62, 27.87], [-3.0, 7.25, 27.86], [0.07, 3.04, 26.84], [4.04, 5.28, 27.31], [0.59, 6.7, 26.61], [-4.36, 9.33, 26.74], [-0.68, 11.66, 26.87], [-1.22, 8.37, 26.47], [-1.39, 4.57, 26.08], [2.79, 3.09, 26.28], [1.83, 6.71, 25.34], [4.45, 4.16, 25.97], [3.17, 7.82, 26.08], [1.26, 2.14, 25.76], [-4.62, 6.69, 26.01], [0.26, 9.37, 24.93], [-2.28, 6.01, 25.64], [-0.16, 0.8, 24.93], [2.97, 5.23, 24.78], [0.16, 5.08, 24.85]], "largest_force_eV_per_A": 0.064}, "notes_on_the_results": {"warnings": ["Alone, the slab of SiC has states deep in its gap, as a face that isn't fully reconstructed does. Its bare levels, the dipole and the work may therefore be far from a real surface's, and so may the line-up where the crystals hardly bond.", "The joined cell has rearranged, moving an atom of O in SrNb₂O₆ by 1.9 Å, and another search could end elsewhere.", "The crystals have begun to react or mix, and the values include that. These atoms have lost at least half of their shortest bonds to their own crystal, and are bonded to the other: 1 O of SrNb₂O₆ (from Nb to Si)."]}, "run_times": ["structure search with the learned potential PET-MAD and D3 (270 atoms): 915 s on 16 vCPUs (AMD EPYC).", "r²SCAN+rVV10 potentials and edges of a bulk crystal in our DFT code, 2 runs (2 to 36 atoms): 6 to 17 s each on 16 vCPUs (AMD EPYC, Intel Xeon).", "HSE06 band edges of a bulk crystal in our DFT code (2 atoms): 8 s on 16 vCPUs (Intel Xeon).", "HSE06 band edges of a bulk crystal in our DFT code (36 atoms): 12 s on 60 vCPUs (AMD EPYC).", "r²SCAN+rVV10 relaxation of a slab in our DFT code, 3 runs (126 to 270 atoms): 55 to 783 s each on 16 vCPUs (AMD EPYC).", "r²SCAN+rVV10 single point of a slab in our DFT code, 3 runs (126 to 270 atoms): 41 to 258 s each on 16 vCPUs (AMD EPYC)."]}